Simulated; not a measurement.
{"material": "P4₂/m La₂Pd₂O₅(110) on F-43m AlP(110)", "family": "junctions of semiconductors and insulators", "design": {"substrate": "AlP", "film": "La2Pd2O5", "fit": 1}, "method": "One abrupt interface between two stoichiometric slabs in vacuum, at 0 K, with the film strained to the substrate. Indices are on the axes of each space group's standard setting. Each crystal was relaxed beforehand in r²SCAN+rVV10 in VASP. The learned potential PET-MAD ranked its faces and endings, and with D3 chose the arrangement, and but for magnetic metals and some other magnets set the film's thinning and inner displacements and each slab's far face, which DFT holds as they are. r²SCAN+rVV10 in our DFT code (PAW, 480 eV, dipole correction) relaxed up to 6 Å on each side of the interface, and the same atoms of each slab alone, for up to three pairs of endings. The values are those of the pair with the highest work of separation less the cost of its two cuts, which is the potential's less what the bare slabs gain in DFT. Band edges are those of the unstrained bulk crystals in HSE06, plus any spin–orbit shift from r²SCAN in VASP, lined up by the atoms' potentials in each slab's middle, and followed to the interface along any field there.", "check_against_measurements": {"summary": "The valence offsets were compared with published measurements on 103 pairs, whatever face was measured, and the conduction offsets on 40, many of them derived from measured gaps. They were 0.91 and 0.93 eV off (root mean square). Half of the valence offsets were within 0.38 eV, but 19 missed by over 1 eV, and the worst by 3.9 eV. Sorted afterwards, those with a face that is said to be made neutral by a partly filled plane, or with a warning of a field, did no better than predicting no change, and those with a gap of over 6 eV were about 1.2 eV off. The work and the dipole are unchecked. About a fifth of the library was added after this comparison: most of its magnets, ordered alloys and semimetals, every crystal of over 24 atoms, and those with Pr, Nd or a noble gas.", "properties": {"valence offset": {"bar": "missed, with a mean error in a change of 0.92 eV, against a bar of 0.35 and 1.76 for predicting no change", "least_change_taken_as_resolved": "0.95 eV"}, "conduction offset": {"bar": "missed, with a mean error in a change of 0.70 eV, against a bar of 0.35 and 1.42 for predicting no change", "least_change_taken_as_resolved": "0.95 eV"}}}, "known_limit": "Our DFT code often warns that a k-mesh, which is shifted off Γ, lacks the crystal's symmetry. For 107 bulk crystals with that warning, the HSE06 gaps were within 0.1 eV of VASP's. Its effect on the slabs is untested.", "warnings": ["Nothing tests how far the two crystals would react in time, or whether this interface could be grown. Other faces, endings or oxygen contents can give very different values."], "caution": "Some of these results are doubtful; see the notes after them.", "substrate": {"formula": "AlP", "space_group": "F-43m", "lattice_lengths_A": [5.464, 5.464, 5.464], "face": "(110)", "cells_in_the_ending": 1, "outer_planes_before_relaxing": "AlP, AlP at 1.9 Å", "on_the_relaxed_bare_face": "each element's outermost atom lies at a depth of 0.0 Å for P and 0.6 Å for Al", "hse06_gap_eV": 2.27, "r2scan_rvv10_gap_without_spin_orbit_coupling_eV": 1.86, "spin_orbit_coupling_included": false, "bare_ionisation_energy_eV": 6.29, "bare_electron_affinity_eV": 4.03}, "film": {"formula": "La2Pd2O5", "space_group": "P4_2/m", "lattice_lengths_A": [6.678, 6.678, 5.611], "face": "(110)", "cells_in_the_ending": 1, "outer_planes_before_relaxing": "LaO₂, Pd at 0.5 Å, LaO₂ at 1.0 Å, Pd at 1.4 Å", "on_the_relaxed_bare_face": "each element's outermost atom lies at a depth of 0.0 Å for O, 0.2 Å for La and 0.4 Å for Pd", "note": "The lattice lengths are the unstrained crystal's, and the bare levels the strained film's.", "hse06_gap_eV": 2.86, "r2scan_rvv10_gap_without_spin_orbit_coupling_eV": 1.48, "spin_orbit_coupling_included": true, "bare_ionisation_energy_eV": 4.8, "bare_electron_affinity_eV": 1.94}, "fit": "2 cells of La₂Pd₂O₅(110) on 5 of AlP(110), with [001] along [001], in 105.5 Å² and 280 atoms; the film is strained by +2.3% and −2.6% in the plane and +0.5% along its normal", "values": {"valence_offset_eV": -0.24, "conduction_offset_eV": 0.35, "work_of_separation_J_per_m2": 1.32, "shortest_distance_across_A": 1.67, "interface_dipole_eV": -1.73, "alignment": "straddling (type I), with the lower conduction edge in AlP and the higher valence edge in AlP"}, "standard_errors": {}, "definitions": {"valence_offset_eV": "The film's valence edge less the substrate's.", "conduction_offset_eV": "The film's conduction edge less the substrate's.", "work_of_separation_J_per_m2": "The energy to part the interface into two relaxed slabs, with the film still strained.", "shortest_distance_across_A": "The shortest distance between an atom of the substrate and one of the film.", "interface_dipole_eV": "How far joining raises the film's levels against the substrate's, from where a common vacuum level puts them."}, "search": ["the learned potential PET-MAD, with D3's dispersion, relaxed 32 placings of 2 pairs of endings, and has a work of separation of 1.43 J/m² for this one", "AlP ends, before relaxing and in one cell of its face, in AlP, AlP at 1.9 Å", "La₂Pd₂O₅ ends, before relaxing and in one cell of its face, in LaO₂, Pd at 0.5 Å, LaO₂ at 1.0 Å, Pd at 1.4 Å"], "other_endings": ["in the same DFT with La₂Pd₂O₅ ending in La, O₂ at 1.1 Å, Pd at 1.6 Å, LaO₂ at 2.1 Å, which ranks 0.67 J/m² behind: valence offset +1.08 eV, conduction offset +1.68 eV, dipole −2.27 eV and work of separation 0.62 J/m², with a bare ionisation energy of 2.94 eV for La₂Pd₂O₅ and O–Al nearest across (its joined cell's furthest atom, of Al, moved 0.91 Å)"], "bonding": "shortest distance across 1.67 Å (O–P, the film's atom first); contacts within 1.17 times their covalent radii and 0.7 Å of both atoms' shortest: O–P 0.9 per nm² at 1.67 Å, O–Al 1.9 per nm² at 1.72–1.78 Å, Pd–Al 0.9 per nm² at 2.44 Å, Pd–P 0.9 per nm² at 2.54 Å, La–P 2.8 per nm² at 3.08–3.22 Å, La–Al 1.9 per nm² at 3.72–3.73 Å", "structure": {"cell_A": [[0.0, 5.464, 0.0], [-19.317, 0.0, 0.0], [0.0, 0.0, 56.0]], "symbols": "Al P Al P Al P Al P Al P Al P Al P Al P Al P Al P Al P Al P Al P Al P Al P Al P Al P Al P Al P Al P Al P Al P Al P Al P Al P Al P Al P Al P Al P Al P Al P Al P Al P Al P Al P Al P Al P Al P Al P Al P Al P Al P Al P Al P Al P Al P Al P Al P Al P Al P O O La Pd O O La Pd O O Pd La O O Pd La O O O O La Pd O O La Pd O O Pd La O O Pd La O O O O La Pd O O La Pd O O Pd La O O Pd La O O O O La Pd O O La Pd O O Pd La O O Pd La O O O O La Pd O O La Pd O O Pd La O O Pd La O O O O La Pd O O La Pd O O Pd La O O Pd La O O O O La Pd O O La Pd O O Pd La O O Pd La O O O O La Pd O O La Pd O O Pd La O O Pd La O O O O La Pd O O La Pd O O Pd La O O Pd La O O O O La Pd O O La Pd O O Pd La O O Pd La O O", "substrate_atoms": 100, "positions_from_the_learned_potential_A": [[-13.53, 2.33, 7.61], [-15.46, 1.22, 7.01], [-15.45, 0.0, 9.03], [-13.52, 4.1, 9.12], [-13.52, 2.72, 11.06], [-15.45, 1.34, 11.02], [-15.45, 0.0, 12.97], [-13.52, 4.1, 12.97], [-13.52, 2.73, 14.9], [-15.45, 1.37, 14.9], [-15.45, 0.0, 16.83], [-13.52, 4.1, 16.83], [-13.52, 2.73, 18.76], [-15.45, 1.37, 18.76], [-15.46, 5.43, 20.65], [-13.52, 4.1, 20.68], [-13.57, 2.75, 22.61], [-15.46, 1.35, 22.54], [-15.34, 0.07, 24.47], [-13.54, 4.0, 24.62], [-9.66, 2.33, 7.61], [-11.6, 1.22, 7.01], [-11.59, 0.0, 9.03], [-9.66, 4.1, 9.12], [-9.66, 2.72, 11.06], [-11.59, 1.34, 11.02], [-11.59, 0.0, 12.97], [-9.66, 4.1, 12.97], [-9.66, 2.73, 14.9], [-11.59, 1.37, 14.9], [-11.59, 0.0, 16.83], [-9.66, 4.1, 16.83], [-9.66, 2.73, 18.76], [-11.59, 1.37, 18.76], [-11.58, 5.44, 20.65], [-9.65, 4.07, 20.71], [-9.61, 2.63, 22.62], [-11.63, 1.4, 22.56], [-11.6, 5.01, 23.93], [-9.67, 4.0, 24.48], [-5.8, 2.33, 7.61], [-7.73, 1.22, 7.01], [-7.73, 0.0, 9.03], [-5.8, 4.1, 9.12], [-5.79, 2.72, 11.06], [-7.73, 1.34, 11.02], [-7.73, 0.0, 12.97], [-5.8, 4.1, 12.97], [-5.8, 2.73, 14.9], [-7.73, 1.37, 14.9], [-7.73, 0.0, 16.83], [-5.8, 4.1, 16.83], [-5.8, 2.73, 18.76], [-7.73, 1.37, 18.76], [-7.73, 5.46, 20.71], [-5.8, 4.09, 20.7], [-5.86, 2.72, 22.64], [-7.7, 1.28, 22.71], [-7.76, 5.34, 24.67], [-5.76, 3.98, 24.61], [-1.94, 2.33, 7.61], [-3.87, 1.22, 7.01], [-3.86, 0.0, 9.03], [-1.93, 4.1, 9.12], [-1.93, 2.72, 11.06], [-3.86, 1.34, 11.02], [-3.86, 0.0, 12.97], [-1.93, 4.1, 12.97], [-1.93, 2.73, 14.9], [-3.86, 1.37, 14.9], [-3.86, 0.0, 16.83], [-1.93, 4.1, 16.83], [-1.93, 2.73, 18.76], [-3.86, 1.37, 18.76], [-3.87, 0.0, 20.65], [-1.92, 4.12, 20.68], [-1.9, 2.8, 22.63], [-3.86, 1.45, 22.56], [-3.89, 5.03, 23.86], [-1.98, 4.06, 24.63], [-17.39, 2.33, 7.61], [-0.0, 1.22, 7.01], [-0.0, 0.0, 9.03], [-17.39, 4.1, 9.12], [-17.38, 2.72, 11.06], [-19.32, 1.34, 11.02], [0.0, 0.0, 12.97], [-17.39, 4.1, 12.97], [-17.39, 2.73, 14.9], [0.0, 1.37, 14.9], [0.0, 0.0, 16.83], [-17.39, 4.1, 16.83], [-17.39, 2.73, 18.76], [0.0, 1.37, 18.76], [-19.31, 0.02, 20.7], [-17.4, 4.08, 20.75], [-17.36, 2.69, 22.68], [-0.01, 1.39, 22.68], [-0.01, 5.3, 24.43], [-17.31, 4.12, 24.58], [-10.05, 3.08, 48.99], [-10.06, 0.24, 48.99], [-5.43, 1.66, 48.84], [-8.63, 4.39, 48.57], [-7.11, 0.28, 48.15], [-7.11, 3.04, 48.16], [-11.79, 4.39, 48.01], [-10.34, 1.66, 47.65], [-13.88, 0.31, 47.48], [-13.88, 3.01, 47.49], [-7.62, 1.66, 46.75], [-5.94, 4.39, 46.45], [-10.93, 3.02, 46.22], [-10.94, 0.3, 46.22], [-9.47, 4.39, 45.81], [-13.05, 1.65, 45.57], [-8.01, 0.26, 45.34], [-8.02, 3.06, 45.34], [-5.13, 3.04, 44.42], [-5.13, 0.27, 44.43], [-9.81, 1.66, 44.25], [-13.38, 4.39, 43.88], [-11.94, 0.33, 43.5], [-11.95, 3.0, 43.49], [-7.24, 4.38, 43.28], [-5.55, 1.65, 42.98], [-9.01, 0.29, 42.52], [-9.01, 3.03, 42.52], [-12.47, 1.66, 42.07], [-10.79, 4.39, 41.77], [-6.08, 2.97, 41.55], [-6.08, 0.31, 41.56], [-4.64, 4.38, 41.17], [-8.23, 1.66, 40.76], [-12.87, 0.25, 40.64], [-12.86, 3.06, 40.64], [-9.98, 3.05, 39.66], [-9.99, 0.25, 39.66], [-4.96, 1.65, 39.54], [-8.55, 4.39, 39.14], [-7.11, 0.33, 38.75], [-7.12, 3.0, 38.74], [-12.07, 4.38, 38.53], [-10.38, 1.65, 38.23], [-13.84, 0.29, 37.78], [-13.84, 3.03, 37.78], [-7.64, 1.66, 37.32], [-5.96, 4.39, 37.02], [-10.91, 2.97, 36.8], [-10.91, 0.31, 36.81], [-9.47, 4.38, 36.42], [-13.06, 1.66, 36.02], [-8.04, 0.25, 35.9], [-8.03, 3.06, 35.89], [-5.15, 3.05, 34.91], [-5.17, 0.25, 34.92], [-9.79, 1.65, 34.79], [-13.38, 4.39, 34.39], [-11.94, 0.33, 34.01], [-11.95, 3.0, 34.0], [-7.24, 4.38, 33.79], [-5.55, 1.65, 33.48], [-9.01, 0.29, 33.03], [-9.01, 3.03, 33.03], [-12.47, 1.66, 32.58], [-10.79, 4.39, 32.28], [-6.08, 2.97, 32.06], [-6.08, 0.31, 32.07], [-4.64, 4.38, 31.68], [-8.22, 1.63, 31.29], [-12.87, 0.25, 31.18], [-12.88, 3.04, 31.15], [-9.99, 3.0, 30.18], [-9.99, 0.21, 30.18], [-4.95, 1.65, 30.0], [-8.57, 4.34, 29.67], [-7.12, 0.27, 29.31], [-7.12, 2.94, 29.33], [-12.05, 4.35, 29.11], [-10.4, 1.6, 28.75], [-13.79, 0.27, 28.37], [-13.84, 2.99, 28.22], [-7.65, 1.64, 27.89], [-6.08, 4.37, 27.61], [-10.95, 2.98, 27.44], [-10.99, 0.24, 27.36], [-9.49, 4.32, 26.94], [-12.9, 1.59, 26.66], [-7.93, 0.27, 26.39], [-7.94, 3.08, 26.65], [-0.4, 3.08, 48.99], [-0.4, 0.24, 48.99], [-15.09, 1.66, 48.84], [-18.29, 4.39, 48.57], [-16.77, 0.28, 48.15], [-16.77, 3.04, 48.16], [-2.13, 4.39, 48.01], [-0.68, 1.66, 47.65], [-4.23, 0.31, 47.48], [-4.22, 3.01, 47.49], [-17.28, 1.66, 46.75], [-15.6, 4.39, 46.45], [-1.27, 3.02, 46.22], [-1.28, 0.3, 46.22], [-19.13, 4.39, 45.81], [-3.39, 1.65, 45.57], [-17.67, 0.26, 45.34], [-17.67, 3.06, 45.34], [-14.79, 3.04, 44.42], [-14.79, 0.27, 44.43], [-0.15, 1.66, 44.25], [-3.73, 4.39, 43.88], [-2.28, 0.33, 43.5], [-2.29, 3.0, 43.49], [-16.9, 4.38, 43.28], [-15.21, 1.65, 42.98], [-18.67, 0.29, 42.52], [-18.67, 3.03, 42.52], [-2.81, 1.66, 42.07], [-1.13, 4.39, 41.77], [-15.74, 2.97, 41.55], [-15.74, 0.31, 41.56], [-14.3, 4.38, 41.17], [-17.89, 1.66, 40.76], [-3.21, 0.25, 40.64], [-3.2, 3.06, 40.64], [-0.32, 3.05, 39.66], [-0.34, 0.25, 39.66], [-14.62, 1.65, 39.54], [-18.21, 4.39, 39.14], [-16.77, 0.33, 38.75], [-16.77, 3.0, 38.74], [-2.41, 4.38, 38.53], [-0.72, 1.65, 38.23], [-4.18, 0.29, 37.78], [-4.18, 3.03, 37.78], [-17.3, 1.66, 37.32], [-15.62, 4.39, 37.02], [-1.25, 2.97, 36.8], [-1.25, 0.31, 36.81], [-19.13, 4.38, 36.42], [-3.4, 1.66, 36.02], [-17.7, 0.25, 35.9], [-17.69, 3.06, 35.89], [-14.81, 3.05, 34.91], [-14.82, 0.25, 34.92], [-0.14, 1.65, 34.79], [-3.73, 4.39, 34.39], [-2.28, 0.33, 34.01], [-2.29, 3.0, 34.0], [-16.9, 4.38, 33.79], [-15.21, 1.65, 33.48], [-18.67, 0.29, 33.03], [-18.67, 3.03, 33.03], [-2.81, 1.66, 32.58], [-1.13, 4.39, 32.28], [-15.74, 2.97, 32.06], [-15.74, 0.31, 32.07], [-14.3, 4.38, 31.68], [-17.89, 1.66, 31.27], [-3.22, 0.26, 31.16], [-3.22, 3.05, 31.14], [-0.31, 3.09, 30.24], [-0.32, 0.26, 30.21], [-14.64, 1.66, 30.04], [-18.22, 4.4, 29.61], [-16.83, 0.34, 29.15], [-16.79, 3.01, 29.14], [-2.42, 4.45, 29.08], [-0.78, 1.72, 28.85], [-4.18, 0.35, 28.13], [-4.2, 3.04, 28.2], [-17.52, 1.61, 27.71], [-15.59, 4.44, 27.55], [-1.37, 3.06, 27.51], [-1.33, 0.43, 27.43], [-19.02, 4.9, 26.81], [-3.06, 1.8, 26.64], [-15.1, 0.9, 25.96], [-17.52, 3.52, 26.12]], "relaxed_positions_A": [[-13.53, 2.33, 7.61], [-15.46, 1.22, 7.01], [-15.45, 0.0, 9.03], [-13.52, 4.1, 9.12], [-13.52, 2.72, 11.06], [-15.45, 1.34, 11.02], [-15.45, 0.0, 12.97], [-13.52, 4.1, 12.97], [-13.52, 2.73, 14.9], [-15.45, 1.37, 14.9], [-15.45, 0.0, 16.83], [-13.52, 4.1, 16.83], [-13.52, 2.73, 18.76], [-15.45, 1.37, 18.76], [-15.46, 5.43, 20.67], [-13.52, 4.09, 20.68], [-13.56, 2.74, 22.63], [-15.46, 1.34, 22.56], [-15.32, 0.06, 24.51], [-13.53, 3.97, 24.63], [-9.66, 2.33, 7.61], [-11.6, 1.22, 7.01], [-11.59, 0.0, 9.03], [-9.66, 4.1, 9.12], [-9.66, 2.72, 11.06], [-11.59, 1.34, 11.02], [-11.59, 0.0, 12.97], [-9.66, 4.1, 12.97], [-9.66, 2.73, 14.9], [-11.59, 1.37, 14.9], [-11.59, 0.0, 16.83], [-9.66, 4.1, 16.83], [-9.66, 2.73, 18.76], [-11.59, 1.37, 18.76], [-11.58, 5.44, 20.66], [-9.64, 4.07, 20.69], [-9.63, 2.67, 22.63], [-11.62, 1.38, 22.57], [-11.59, 4.99, 23.95], [-9.7, 3.96, 24.54], [-5.8, 2.33, 7.61], [-7.73, 1.22, 7.01], [-7.73, 0.0, 9.03], [-5.8, 4.1, 9.12], [-5.79, 2.72, 11.06], [-7.73, 1.34, 11.02], [-7.73, 0.0, 12.97], [-5.8, 4.1, 12.97], [-5.8, 2.73, 14.9], [-7.73, 1.37, 14.9], [-7.73, 0.0, 16.83], [-5.8, 4.1, 16.83], [-5.8, 2.73, 18.76], [-7.73, 1.37, 18.76], [-7.73, 5.47, 20.73], [-5.81, 4.08, 20.71], [-5.89, 2.73, 22.67], [-7.73, 1.28, 22.74], [-7.82, 5.35, 24.72], [-5.79, 3.99, 24.65], [-1.94, 2.33, 7.61], [-3.87, 1.22, 7.01], [-3.86, 0.0, 9.03], [-1.93, 4.1, 9.12], [-1.93, 2.72, 11.06], [-3.86, 1.34, 11.02], [-3.86, 0.0, 12.97], [-1.93, 4.1, 12.97], [-1.93, 2.73, 14.9], [-3.86, 1.37, 14.9], [-3.86, 0.0, 16.83], [-1.93, 4.1, 16.83], [-1.93, 2.73, 18.76], [-3.86, 1.37, 18.76], [-3.88, -0.01, 20.66], [-1.93, 4.11, 20.69], [-1.92, 2.79, 22.65], [-3.88, 1.45, 22.57], [-3.92, 5.04, 23.9], [-2.01, 4.04, 24.64], [-17.39, 2.33, 7.61], [-0.0, 1.22, 7.01], [-0.0, 0.0, 9.03], [-17.39, 4.1, 9.12], [-17.38, 2.72, 11.06], [-19.32, 1.34, 11.02], [0.0, 0.0, 12.97], [-17.39, 4.1, 12.97], [-17.39, 2.73, 14.9], [0.0, 1.37, 14.9], [0.0, 0.0, 16.83], [-17.39, 4.1, 16.83], [-17.39, 2.73, 18.76], [0.0, 1.37, 18.76], [-19.31, 0.02, 20.73], [-17.4, 4.08, 20.76], [-17.37, 2.68, 22.71], [-0.02, 1.37, 22.71], [-0.04, 5.32, 24.51], [-17.33, 4.14, 24.61], [-10.04, 3.11, 49.07], [-10.04, 0.28, 49.07], [-5.41, 1.7, 48.91], [-8.61, 4.43, 48.65], [-7.09, 0.31, 48.23], [-7.09, 3.08, 48.23], [-11.77, 4.43, 48.09], [-10.32, 1.7, 47.72], [-13.87, 0.35, 47.56], [-13.86, 3.05, 47.56], [-7.61, 1.7, 46.83], [-5.93, 4.43, 46.53], [-10.91, 3.05, 46.29], [-10.92, 0.34, 46.29], [-9.45, 4.43, 45.89], [-13.03, 1.69, 45.65], [-7.99, 0.3, 45.42], [-8.0, 3.1, 45.42], [-5.12, 3.08, 44.5], [-5.12, 0.31, 44.5], [-9.79, 1.7, 44.33], [-13.37, 4.43, 43.96], [-11.92, 0.37, 43.57], [-11.93, 3.04, 43.56], [-7.22, 4.42, 43.35], [-5.53, 1.69, 43.05], [-8.99, 0.33, 42.6], [-9.0, 3.06, 42.6], [-12.45, 1.69, 42.14], [-10.77, 4.43, 41.84], [-6.06, 3.01, 41.63], [-6.06, 0.34, 41.63], [-4.62, 4.42, 41.24], [-8.22, 1.7, 40.84], [-12.85, 0.29, 40.72], [-12.84, 3.09, 40.71], [-9.96, 3.09, 39.74], [-9.98, 0.29, 39.74], [-4.95, 1.69, 39.61], [-8.54, 4.43, 39.21], [-7.09, 0.37, 38.83], [-7.1, 3.04, 38.82], [-12.05, 4.42, 38.61], [-10.36, 1.69, 38.31], [-13.82, 0.33, 37.85], [-13.82, 3.06, 37.85], [-7.62, 1.69, 37.4], [-5.94, 4.43, 37.1], [-10.89, 3.01, 36.88], [-10.89, 0.34, 36.89], [-9.45, 4.42, 36.5], [-13.04, 1.7, 36.09], [-8.02, 0.29, 35.97], [-8.01, 3.09, 35.97], [-5.14, 3.09, 34.99], [-5.15, 0.29, 34.99], [-9.78, 1.69, 34.87], [-13.37, 4.43, 34.47], [-11.92, 0.37, 34.08], [-11.93, 3.04, 34.07], [-7.22, 4.42, 33.86], [-5.53, 1.69, 33.56], [-8.99, 0.33, 33.11], [-9.0, 3.06, 33.11], [-12.45, 1.69, 32.65], [-10.77, 4.43, 32.35], [-6.06, 3.01, 32.13], [-6.06, 0.34, 32.14], [-4.62, 4.42, 31.75], [-8.22, 1.67, 31.36], [-12.85, 0.29, 31.25], [-12.86, 3.08, 31.22], [-9.99, 3.04, 30.26], [-9.98, 0.24, 30.27], [-4.95, 1.69, 30.08], [-8.55, 4.38, 29.76], [-7.1, 0.31, 29.39], [-7.1, 2.98, 29.39], [-12.02, 4.39, 29.18], [-10.38, 1.64, 28.83], [-13.78, 0.31, 28.45], [-13.83, 3.03, 28.29], [-7.64, 1.68, 27.95], [-6.1, 4.41, 27.68], [-10.93, 3.02, 27.51], [-10.97, 0.28, 27.43], [-9.47, 4.36, 27.04], [-12.88, 1.63, 26.74], [-7.96, 0.3, 26.44], [-7.93, 3.13, 26.71], [-0.38, 3.11, 49.07], [-0.38, 0.28, 49.07], [-15.07, 1.7, 48.91], [-18.27, 4.43, 48.65], [-16.75, 0.31, 48.23], [-16.75, 3.08, 48.23], [-2.11, 4.43, 48.09], [-0.66, 1.7, 47.72], [-4.21, 0.35, 47.56], [-4.21, 3.05, 47.56], [-17.26, 1.7, 46.83], [-15.58, 4.43, 46.53], [-1.25, 3.05, 46.29], [-1.26, 0.34, 46.29], [-19.11, 4.43, 45.89], [-3.38, 1.69, 45.65], [-17.65, 0.3, 45.42], [-17.66, 3.1, 45.42], [-14.77, 3.08, 44.5], [-14.77, 0.31, 44.5], [-0.13, 1.7, 44.33], [-3.71, 4.43, 43.96], [-2.27, 0.37, 43.57], [-2.27, 3.04, 43.56], [-16.88, 4.42, 43.35], [-15.19, 1.69, 43.05], [-18.65, 0.33, 42.6], [-18.65, 3.06, 42.6], [-2.79, 1.69, 42.14], [-1.12, 4.43, 41.84], [-15.72, 3.01, 41.63], [-15.72, 0.34, 41.63], [-14.28, 4.42, 41.24], [-17.87, 1.7, 40.84], [-3.19, 0.29, 40.72], [-3.18, 3.09, 40.71], [-0.31, 3.09, 39.74], [-0.32, 0.29, 39.74], [-14.6, 1.69, 39.61], [-18.19, 4.43, 39.21], [-16.75, 0.37, 38.83], [-16.76, 3.04, 38.82], [-2.39, 4.42, 38.61], [-0.7, 1.69, 38.31], [-4.17, 0.33, 37.85], [-4.17, 3.06, 37.85], [-17.28, 1.69, 37.4], [-15.6, 4.43, 37.1], [-1.23, 3.01, 36.88], [-1.24, 0.34, 36.89], [-19.11, 4.42, 36.5], [-3.39, 1.7, 36.09], [-17.68, 0.29, 35.97], [-17.67, 3.09, 35.97], [-14.79, 3.09, 34.99], [-14.8, 0.29, 34.99], [-0.12, 1.69, 34.87], [-3.71, 4.43, 34.47], [-2.27, 0.37, 34.08], [-2.27, 3.04, 34.07], [-16.88, 4.42, 33.86], [-15.19, 1.69, 33.56], [-18.65, 0.33, 33.11], [-18.65, 3.06, 33.11], [-2.79, 1.69, 32.65], [-1.12, 4.43, 32.35], [-15.72, 3.01, 32.13], [-15.72, 0.34, 32.14], [-14.28, 4.42, 31.75], [-17.88, 1.7, 31.34], [-3.2, 0.3, 31.23], [-3.2, 3.09, 31.21], [-0.31, 3.13, 30.3], [-0.31, 0.3, 30.26], [-14.62, 1.7, 30.12], [-18.21, 4.43, 29.67], [-16.81, 0.37, 29.24], [-16.77, 3.03, 29.24], [-2.42, 4.49, 29.15], [-0.75, 1.75, 28.89], [-4.17, 0.39, 28.2], [-4.18, 3.09, 28.27], [-17.5, 1.64, 27.78], [-15.58, 4.48, 27.64], [-1.33, 3.12, 27.56], [-1.3, 0.45, 27.49], [-19.01, 4.91, 26.89], [-3.05, 1.85, 26.73], [-15.08, 0.85, 26.01], [-17.48, 3.57, 26.17]], "largest_force_eV_per_A": 0.052}, "notes_on_the_results": {"warnings": ["The joined cell has next to no gap in r²SCAN, so the offsets depend on how the states there are filled.", "The joined cell has rearranged, moving an atom of O in La₂Pd₂O₅ by 2.7 Å, and another search could end elsewhere.", "The crystals have begun to react or mix, and the values include that. These atoms have lost at least half of their shortest bonds to their own crystal, and are bonded to the other: 1 O of La₂Pd₂O₅ (from Pd to Al)."]}, "run_times": ["structure search with the learned potential PET-MAD and D3 (280 atoms): 778 s on 16 vCPUs (AMD EPYC).", "r²SCAN+rVV10 potentials and edges of a bulk crystal in our DFT code, 2 runs (2 to 18 atoms): 8 to 12 s each on 16 vCPUs (AMD EPYC).", "HSE06 band edges of a bulk crystal in our DFT code, 2 runs (2 to 18 atoms): 4 to 20 s each on 16 vCPUs (AMD EPYC, Intel Xeon).", "r²SCAN+rVV10 relaxation of a slab in our DFT code, 2 runs (280 atoms): 1,327 to 1,539 s each on 60 vCPUs (Intel Xeon).", "r²SCAN+rVV10 single point of a slab in our DFT code, 2 runs (280 atoms): 270 to 481 s each on 60 vCPUs (Intel Xeon).", "r²SCAN+rVV10 relaxation of a slab in our DFT code, 3 runs (100 to 180 atoms): 70 to 1,215 s each on 16 vCPUs (Intel Xeon).", "r²SCAN+rVV10 single point of a slab in our DFT code, 3 runs (100 to 180 atoms): 74 to 442 s each on 16 vCPUs (Intel Xeon)."]}